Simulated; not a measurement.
{"material": "amorphous Ge₃₃Sb₅Te₆₂", "family": "chalcogenide glasses", "design": {"Ge": 33, "As": 0, "Sb": 5, "Si": 0, "Ga": 0, "chalcogens": {"Te": 100}}, "nominal_atomic_percent": {"Ge": 33, "Sb": 5, "Te": 62.0}, "method": "One small cell of this glass, which a learned potential quenched from the melt. r²SCAN-D3 in the DFT code relaxed the atoms without spin, in a cell whose volume the potential had set, and HSE06 was run on the result. A gap lies between a cell's highest filled and lowest empty levels at Γ. The gap without tail states leaves about four orbitals per hundred atoms out of each band. The formation energy is from the elements' crystals, with no correction. The quench is many orders of magnitude faster than any real melt's, and the glass has no hydrogen or pores, so a deposited film may be denser or lighter. This composition may crystallise or unmix when it is really melted. In tests r²SCAN-D3 lowered the potential's resting cells by 20 to 75 meV/atom, so the potential's structures are approximate.", "check_against_measurements": "None of these values has been checked against measurements.", "atoms_in_the_cell": {"Ge": 26, "Sb": 4, "Te": 49}, "shows_crystalline_order": false, "formation_energy_ev_per_atom": 0.039, "r2scan_gap_ev": 0.325, "r2scan_gap_without_tail_states_ev": 0.825, "hse06_gap_ev": 0.494, "hse06_gap_without_tail_states_ev": 1.094, "relaxation": {"converged": true, "steps": 23, "energy_change_ev": -2.448, "largest_force_left_ev_per_angstrom": 0.061}, "structure_from_the_learned_potential": {"cubic_cell_side_angstrom": 13.754, "positions_angstrom": {"Ge": [[11.725, 10.253, 13.128], [5.996, 4.892, 4.471], [11.789, 7.075, 7.587], [6.474, 10.272, 8.308], [8.108, 10.918, 0.255], [0.777, 5.446, 12.575], [10.646, 10.756, 3.028], [5.017, 11.307, 11.361], [9.331, 3.883, 2.942], [0.262, 3.456, 8.341], [6.706, 10.764, 3.972], [0.056, 9.863, 5.075], [4.536, 4.002, 11.035], [3.737, 4.255, 7.22], [12.701, 5.85, 5.486], [8.019, 3.304, 7.382], [6.988, 3.069, 11.433], [8.019, 0.347, 4.053], [1.534, 12.89, 3.93], [2.532, 8.969, 13.229], [3.588, 11.214, 6.254], [8.706, 8.603, 10.147], [4.197, 1.245, 3.967], [10.662, 2.61, 6.491], [7.753, 6.023, 0.366], [3.528, 12.468, 0.822]], "Sb": [[11.441, 0.925, 10.013], [0.997, 12.271, 11.431], [3.935, 5.299, 1.446], [11.076, 7.032, 3.571]], "Te": [[12.821, 12.472, 4.509], [8.346, 9.107, 2.602], [5.269, 6.579, 13.06], [7.73, 12.706, 11.789], [4.943, 10.078, 0.216], [8.714, 11.941, 5.339], [11.453, 2.366, 12.788], [7.757, 1.587, 9.452], [10.712, 0.058, 7.32], [6.104, 5.34, 7.459], [1.034, 11.149, 0.346], [11.012, 5.156, 1.394], [1.328, 6.498, 1.215], [2.832, 10.648, 3.565], [11.358, 3.723, 9.021], [3.735, 13.66, 12.086], [8.645, 5.017, 11.769], [2.008, 0.894, 2.081], [5.718, 9.068, 6.121], [12.625, 9.005, 2.107], [3.63, 2.916, 13.295], [3.636, 2.369, 9.032], [10.51, 12.276, 0.752], [1.308, 6.912, 4.93], [6.568, 1.658, 5.783], [0.301, 0.78, 8.958], [2.694, 0.204, 6.033], [2.16, 6.357, 7.581], [2.532, 9.979, 10.651], [7.417, 1.275, 13.354], [13.279, 7.948, 9.616], [5.027, 12.376, 8.599], [12.279, 6.601, 11.811], [9.385, 8.722, 12.747], [6.502, 13.007, 2.18], [9.001, 10.834, 8.814], [9.336, 6.648, 8.471], [1.385, 10.266, 7.419], [12.005, 11.465, 10.65], [11.297, 9.198, 6.087], [2.635, 6.049, 10.775], [0.406, 2.832, 12.786], [10.3, 1.508, 3.431], [6.924, 3.654, 1.862], [3.289, 3.742, 4.604], [8.982, 5.405, 5.059], [5.071, 7.175, 3.413], [6.042, 8.514, 10.222], [13.315, 3.228, 5.638]]}}, "structure_relaxed_by_dft": {"cubic_cell_side_angstrom": 13.754, "positions_angstrom": {"Ge": [[11.913, 10.116, 12.799], [5.98, 5.044, 4.638], [11.825, 7.259, 7.643], [6.565, 10.455, 8.161], [8.237, 11.019, 0.146], [0.813, 4.957, 12.445], [11.041, 10.589, 2.777], [5.186, 11.501, 11.326], [9.23, 4.038, 2.839], [13.5, 3.832, 8.756], [7.478, 10.78, 4.166], [0.118, 9.891, 4.977], [4.357, 3.59, 11.011], [3.58, 4.304, 7.187], [12.622, 5.934, 5.631], [7.902, 3.361, 7.231], [6.901, 3.093, 11.374], [8.039, 0.423, 4.115], [1.483, 12.821, 3.793], [2.44, 9.076, 13.611], [3.528, 11.335, 6.294], [8.753, 8.793, 9.983], [4.276, 1.311, 4.107], [10.785, 2.172, 6.596], [7.769, 6.258, 0.464], [3.314, 12.635, 0.572]], "Sb": [[10.982, 0.852, 10.309], [1.226, 11.78, 10.835], [3.942, 5.48, 1.505], [11.037, 7.15, 3.74]], "Te": [[12.68, 12.388, 4.231], [8.644, 9.035, 2.63], [5.244, 7.255, 13.398], [7.706, 12.783, 11.735], [4.973, 10.194, 0.444], [9.183, 12.25, 5.442], [11.296, 2.193, 12.88], [7.409, 1.655, 9.287], [12.355, 0.001, 7.325], [5.958, 5.384, 7.473], [0.974, 11.418, 13.753], [11.104, 5.263, 1.542], [1.15, 5.886, 1.186], [2.559, 10.498, 3.49], [10.793, 3.467, 9.015], [3.654, 13.743, 11.917], [8.289, 5.22, 11.772], [2.012, 0.851, 1.958], [6.201, 9.209, 5.855], [12.855, 8.785, 2.125], [3.674, 2.764, 13.415], [3.423, 2.262, 8.865], [10.761, 12.093, 0.58], [1.227, 6.913, 5.008], [6.445, 1.43, 5.934], [13.707, 1.137, 9.569], [2.547, 0.185, 5.945], [2.133, 6.463, 7.638], [2.605, 9.328, 10.873], [7.426, 1.37, 13.374], [13.117, 7.877, 9.915], [4.947, 12.391, 8.562], [12.222, 5.948, 11.629], [9.453, 8.764, 12.489], [6.455, 12.673, 2.587], [9.064, 11.074, 8.802], [9.429, 6.719, 8.539], [1.262, 10.477, 7.42], [12.081, 11.493, 10.466], [11.355, 9.36, 6.165], [2.83, 5.774, 10.868], [0.338, 2.362, 12.8], [10.114, 1.623, 3.079], [6.88, 3.925, 1.654], [3.226, 3.753, 4.62], [8.87, 5.449, 5.002], [4.916, 7.294, 3.604], [6.138, 8.615, 10.006], [13.198, 3.366, 5.974]]}}, "run_times": ["a learned potential's quench at 0.5 K/ps in LAMMPS, 4 melts to a run, 4 runs (400 atoms): 5,746 to 6,613 s each on 4 vCPUs (AMD EPYC).", "a learned potential's quench of 6 small cells in LAMMPS (79 atoms): 251 s on 4 vCPUs (AMD EPYC).", "r²SCAN-D3 relaxation, 6 runs (79 to 81 atoms): 171 to 996 s each on 16 vCPUs (AMD EPYC, Intel Xeon).", "r²SCAN-D3 single point, 6 runs (79 to 81 atoms): 9 to 22 s each on 16 vCPUs (AMD EPYC, Intel Xeon).", "HSE06 single point, 6 runs (79 to 81 atoms): 26 to 74 s each on 16 vCPUs (AMD EPYC, Intel Xeon)."]}